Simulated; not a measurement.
{"material": "Pnma Ir₃Si₄(100) on Fdd2 TiP₂S₆(100)", "family": "metals on semiconductors and insulators", "design": {"substrate": "TiP2S6", "film": "Ir3Si4", "fit": 1}, "method": "One abrupt interface between two stoichiometric slabs in vacuum, at 0 K, with the film strained to the substrate. Indices are on the axes of each space group's standard setting. Each crystal was relaxed beforehand in r²SCAN+rVV10 in VASP. The learned potential PET-MAD ranked its faces and endings, and with D3 chose the arrangement, and but for magnetic metals and some other magnets set the film's thinning and inner displacements and each slab's far face, which DFT holds as they are. r²SCAN+rVV10 in our DFT code (PAW, 480 eV, dipole correction) relaxed up to 6 Å on each side of the interface, and the same atoms of each slab alone, for up to three pairs of endings. The values are those of the pair with the highest work of separation less the cost of its two cuts, which is the potential's less what the bare slabs gain in DFT. Band edges are those of the unstrained bulk crystals in HSE06, plus any spin–orbit shift from r²SCAN in VASP, lined up by the atoms' potentials in each slab's middle, and followed to the interface along any field there.", "check_against_measurements": {"summary": "The barriers were compared with published measurements on 249 pairs, whatever face was measured and with a pair's two barriers related by its measured gap, and were 0.45 eV off for electrons and 0.53 for holes (root mean square), with the largest misses on wide gaps. Their differences between two substrates under one metal beat predicting none, though for electrons only narrowly without the gaps of over 5 eV, but those between two metals on one substrate didn't: they were 0.44 eV off against 0.38, though 70% of those measured at 0.2 eV or more had the right sign. The works were compared with those of 62 pairs, mostly from liquid drops on ceramics or glass and then raised by 28% (the median by which the solid metals' calculated surface energies exceed their liquids' measured surface tensions), and were 0.76 J/m² too high on average, most of all on nitrides, SiC and diamond, and their differences were worse than predicting none (1.04 against 0.54 J/m²). The dipole is unchecked. Where two metals' barriers were calculated to differ by 0.65 eV or more, the measured difference was typically a third of that, so a ranking of metals is the calculation's, and may not hold in real contacts. The 25 electron barriers that were calculated at 0.6 eV or less, with 1.5 eV or more for holes, were 0.5 eV too low on average. About a fifth of the library was added after this comparison: most of its magnets, ordered alloys and semimetals, every crystal of over 24 atoms, and those with Pr, Nd or a noble gas. Eleven electron barriers with those metals, seven of them Cr's, were then 0.77 eV off, or 0.43 without Cr on BN, which was 2.2 eV too low. Three more were stopped unfinished.", "properties": {"electron barrier": {"bar": "missed, with an error in a change of substrate of 0.63 eV, against a bar of 0.40 and 1.31 for predicting no change", "least_change_taken_as_resolved": "0.65 eV"}, "hole barrier": {"bar": "missed, with an error in a change of substrate of 0.80 eV, against a bar of 0.40 and 1.71 for predicting no change", "least_change_taken_as_resolved": "0.8 eV"}}, "failed": {"a barrier's change between two metals on one substrate": "an error of 0.44 eV, against a bar of 0.40 and 0.38 for predicting no change", "work of separation": "an error in a change of 1.04 J/m², against a bar of 0.45 and 0.54 for predicting no change"}}, "known_limit": "Against measurements of liquid metals on crystals with a gap, this method's works of separation did worse than predicting no change. They are those of ideal, clean faces, and can be many times the measured ones, above all on diamond, SiC and nitrides. Our DFT code often warns that a k-mesh, which is shifted off Γ, lacks the crystal's symmetry. For 107 bulk crystals with that warning, the HSE06 gaps were within 0.1 eV of VASP's. Its effect on the slabs is untested.", "warnings": ["Only those faces of Ir₃Si₄ that have small cells were tried, so it may have one of lower energy.", "Nothing tests how far the two crystals would react in time, or whether this interface could be grown. Other faces, endings or oxygen contents can give very different values."], "caution": "Some of these results are doubtful; see the notes after them.", "substrate": {"formula": "TiP2S6", "space_group": "Fdd2", "lattice_lengths_A": [7.633, 11.07, 21.064], "face": "(100)", "cells_in_the_ending": 1, "outer_planes_before_relaxing": "S₂, P at 1.2 Å, TiS₄ at 2.0 Å, P₂ at 3.0 Å (the cut goes through a plane of TiS₆, and leaves it partly filled, with S₂)", "on_the_relaxed_bare_face": "each element's outermost atom lies at a depth of 0.0 Å for S, 1.1 Å for P and 2.2 Å for Ti", "hse06_gap_eV": 2.33, "r2scan_rvv10_gap_without_spin_orbit_coupling_eV": 1.57, "spin_orbit_coupling_included": false, "bare_ionisation_energy_eV": 7.03, "bare_electron_affinity_eV": 4.71}, "film": {"formula": "Ir3Si4", "space_group": "Pnma", "lattice_lengths_A": [18.859, 3.691, 5.79], "face": "(100)", "cells_in_the_ending": 1, "outer_planes_before_relaxing": "Si, Si at 1.0 Å, Ir₂ at 1.6 Å, Si at 2.6 Å", "on_the_relaxed_bare_face": "each element's outermost atom lies at a depth of 0.0 Å for Si and 1.1 Å for Ir", "note": "The lattice lengths are the unstrained crystal's, and the bare levels the strained film's.", "bare_work_function_eV": 4.81}, "fit": "6 cells of Ir₃Si₄(100) on 1 of TiP₂S₆(100), with [001] along [010], in 116.6 Å² and 258 atoms; the film is strained by −4.4% and −4.9% in the plane and +2.8% along its normal", "values": {"electron_barrier_eV": 0.49, "hole_barrier_eV": 1.83, "work_of_separation_J_per_m2": 0.87, "shortest_distance_across_A": 2.13, "interface_dipole_eV": -0.39}, "standard_errors": {"work_of_separation_J_per_m2": 0.03, "electron_barrier_eV": 0.01, "hole_barrier_eV": 0.01, "interface_dipole_eV": 0.06, "shortest_distance_across_A": 0.05}, "definitions": {"electron_barrier_eV": "The substrate's conduction edge less the Fermi level.", "hole_barrier_eV": "The Fermi level less the substrate's valence edge.", "work_of_separation_J_per_m2": "The energy to part the interface into two relaxed slabs, with the film still strained.", "shortest_distance_across_A": "The shortest distance between an atom of the substrate and one of the film.", "interface_dipole_eV": "How far joining raises the film's levels against the substrate's, from where a common vacuum level puts them.", "standard_errors": "Rough allowances for tied endings, a field in a slab, charge in r²SCAN's bands or a semimetal's gap on the k-mesh. They aren't statistical, and leave out the method's own error."}, "search": ["the learned potential PET-MAD, with D3's dispersion, relaxed 96 placings of 3 pairs of endings, and has a work of separation of 0.95 J/m² for this one", "TiP₂S₆ ends, before relaxing and in one cell of its face, in S₂, P at 1.2 Å, TiS₄ at 2.0 Å, P₂ at 3.0 Å (the cut goes through a plane of TiS₆, and leaves it partly filled, with S₂)", "Ir₃Si₄ ends, before relaxing and in one cell of its face, in Si, Si at 1.0 Å, Ir₂ at 1.6 Å, Si at 2.6 Å"], "other_endings": ["in the same DFT with Ir₃Si₄ ending in Si, Ir at 0.3 Å, Ir at 1.5 Å, Si at 1.9 Å, which ranks 0.20 J/m² behind: electron barrier 0.47 eV, hole barrier 1.86 eV, dipole −0.50 eV and work of separation 0.80 J/m², with a bare work function of 4.67 eV for Ir₃Si₄ and Si–S nearest across (its joined cell's furthest atom, of S, moved 2.67 Å; less sure, for a rearranged joined cell, a rearranged bare slab and the start of a reaction or of mixing)", "in the same DFT with Ir₃Si₄ ending in Si, Ir₂ at 1.0 Å, Si at 1.6 Å, Si at 2.6 Å, which ranks 0.23 J/m² behind: electron barrier 0.45 eV, hole barrier 1.88 eV, dipole −0.43 eV and work of separation 0.86 J/m², with a bare work function of 4.72 eV for Ir₃Si₄ and Si–S nearest across (its joined cell's furthest atom, of P, moved 1.56 Å; less sure, for a rearranged joined cell and a rearranged bare slab)", "another pair of endings ties with the first, in this ranking or in the potential's alone, so its values could have come first"], "bonding": "shortest distance across 2.13 Å (Si–S, the film's atom first); contacts within 1.17 times their covalent radii and 0.7 Å of both atoms' shortest: Si–S 5.1 per nm² at 2.13–2.42 Å, Si–Ti 2.6 per nm² at 2.58–2.62 Å, Ir–Ti 0.9 per nm² at 3.23 Å", "structure": {"cell_A": [[11.07, 0.0, 0.0], [-5.535, 10.532, 0.0], [0.0, 0.0, 53.76]], "symbols": "S S P S S Ti S S P P S S S Ti S S S P P S S S Ti S S S P P S S S Ti S S S P P S S S Ti S S S P P S S S Ti S S S P P S S S Ti S S S P P S S S Ti S S S P P S S S Ti S S S P P S S Ti S S P S S Si Ir Ir Si Si Si Ir Ir Si Si Ir Ir Si Si Si Ir Ir Si Si Si Ir Ir Si Si Ir Ir Si Si Si Ir Ir Si Si Si Ir Ir Si Si Ir Ir Si Si Si Ir Ir Si Si Si Ir Ir Si Si Ir Ir Si Si Si Ir Ir Si Si Si Ir Ir Si Si Ir Ir Si Si Si Ir Ir Si Si Si Ir Ir Si Si Ir Ir Si Si Si Ir Ir Si Si Si Ir Ir Si Si Ir Ir Si Si Si Ir Ir Si Si Si Ir Ir Si Si Ir Ir Si Si Si Ir Ir Si Si Si Ir Ir Si Si Ir Ir Si Si Si Ir Ir Si Si Si Ir Ir Si Si Ir Ir Si Si Si Ir Ir Si Si Si Ir Ir Si Si Ir Ir Si Si Si Ir Ir Si Si Si Ir Ir Si Si Ir Ir Si Si", "substrate_atoms": 90, "positions_from_the_learned_potential_A": [[7.41, 0.26, 7.23], [8.14, 3.62, 7.5], [7.43, 1.81, 8.33], [5.14, 5.65, 8.76], [5.78, 2.41, 9.38], [7.09, 4.41, 9.38], [-0.29, 1.65, 9.24], [5.67, 8.95, 9.11], [8.92, 1.78, 10.01], [5.96, 7.12, 9.87], [8.62, 3.55, 11.02], [2.42, 0.29, 10.81], [-3.23, 6.52, 10.33], [11.05, 0.0, 11.0], [2.9, 7.03, 11.21], [8.65, 0.18, 11.21], [2.54, 3.62, 11.12], [4.83, 7.13, 11.79], [2.09, 1.85, 12.03], [5.47, 8.81, 12.72], [0.33, 5.54, 12.77], [0.23, 1.64, 12.8], [2.75, 5.27, 12.9], [5.33, 1.66, 13.03], [5.2, 5.48, 12.88], [0.22, 8.88, 13.05], [3.46, 1.86, 13.76], [0.7, 7.12, 13.97], [3.02, 3.61, 14.68], [7.96, 0.27, 14.69], [2.56, 6.91, 14.72], [5.54, 0.01, 14.82], [-2.56, 6.91, 14.92], [3.11, 0.27, 14.94], [8.05, 3.61, 14.96], [-0.7, 7.12, 15.67], [7.61, 1.86, 15.87], [-0.25, 8.88, 16.58], [5.88, 5.54, 16.6], [5.75, 1.64, 16.63], [-2.77, 5.27, 16.73], [-0.21, 1.64, 16.83], [-0.34, 5.54, 16.85], [5.79, 8.88, 16.87], [9.0, 1.86, 17.58], [6.23, 7.12, 17.78], [8.56, 3.61, 18.49], [2.43, 0.27, 18.51], [-2.98, 6.91, 18.54], [0.0, 0.01, 18.63], [2.98, 6.91, 18.73], [8.64, 0.27, 18.76], [2.51, 3.61, 18.78], [4.84, 7.12, 19.49], [2.07, 1.86, 19.69], [5.28, 8.88, 20.4], [0.34, 5.54, 20.42], [0.21, 1.64, 20.44], [2.77, 5.27, 20.54], [5.32, 1.64, 20.64], [5.19, 5.54, 20.67], [0.25, 8.88, 20.68], [3.46, 1.86, 21.39], [0.69, 7.11, 21.63], [2.96, 3.6, 22.3], [8.1, 0.03, 22.22], [2.55, 6.9, 22.38], [5.63, 0.0, 22.4], [-2.55, 6.98, 22.65], [3.22, 0.32, 22.68], [9.09, 3.14, 22.9], [-0.68, 7.22, 23.4], [8.04, 1.52, 23.56], [-0.21, 8.98, 24.27], [6.24, 4.74, 23.39], [6.13, 1.58, 24.22], [-2.65, 5.11, 24.07], [-0.03, 0.34, 24.73], [-0.36, 5.71, 24.7], [5.61, 7.83, 24.54], [9.26, 0.97, 25.35], [5.72, 5.84, 25.05], [9.12, 2.57, 26.62], [7.48, 5.51, 26.28], [5.25, 9.14, 26.54], [1.61, 3.5, 26.0], [2.72, 9.84, 26.13], [3.52, 4.7, 25.59], [3.3, 6.38, 26.86], [4.82, 3.28, 26.7], [3.62, 7.51, 46.53], [5.07, 5.76, 46.11], [1.76, 7.51, 45.01], [3.3, 5.75, 44.67], [5.79, 5.75, 43.9], [2.78, 7.51, 42.9], [4.04, 5.75, 42.21], [0.62, 7.51, 42.19], [1.85, 5.75, 41.17], [4.61, 7.51, 40.39], [3.38, 5.75, 39.35], [1.27, 7.52, 39.33], [5.55, 5.76, 38.67], [2.99, 7.51, 37.66], [6.06, 7.5, 36.92], [4.45, 5.74, 36.53], [2.35, 7.5, 35.33], [0.74, 5.74, 34.95], [3.81, 5.74, 34.2], [1.21, 7.48, 33.19], [5.55, 5.77, 32.54], [3.41, 7.49, 32.63], [2.21, 5.72, 31.45], [4.81, 7.55, 30.72], [6.0, 5.81, 29.68], [2.59, 7.66, 29.87], [3.75, 5.8, 28.96], [1.1, 7.45, 28.01], [-1.92, 7.51, 46.53], [-0.46, 5.76, 46.11], [-3.78, 7.51, 45.01], [-2.24, 5.75, 44.67], [0.26, 5.75, 43.9], [-2.75, 7.51, 42.9], [-1.49, 5.75, 42.21], [6.15, 7.51, 42.19], [7.38, 5.75, 41.17], [-0.92, 7.51, 40.39], [-2.15, 5.75, 39.35], [6.8, 7.52, 39.33], [0.01, 5.76, 38.67], [-2.54, 7.51, 37.66], [0.53, 7.5, 36.92], [-1.08, 5.74, 36.53], [-3.18, 7.5, 35.33], [6.28, 5.74, 34.95], [-1.72, 5.74, 34.2], [6.83, 7.49, 33.19], [0.0, 5.71, 32.5], [-2.07, 7.49, 32.52], [7.71, 5.75, 31.48], [-0.55, 7.47, 30.56], [0.66, 5.61, 29.58], [-2.77, 7.35, 29.65], [-1.5, 5.67, 28.79], [6.66, 7.4, 27.93], [9.15, 0.49, 46.53], [5.07, 9.27, 46.11], [7.29, 0.49, 45.01], [3.3, 9.26, 44.67], [5.79, 9.26, 43.9], [8.32, 0.49, 42.9], [4.04, 9.26, 42.21], [6.15, 0.49, 42.19], [1.85, 9.26, 41.17], [10.15, 0.49, 40.39], [3.38, 9.26, 39.35], [6.8, 0.5, 39.33], [5.55, 9.27, 38.67], [8.53, 0.49, 37.66], [0.53, 0.48, 36.92], [4.45, 9.25, 36.53], [7.89, 0.48, 35.33], [0.74, 9.25, 34.95], [3.81, 9.25, 34.2], [6.79, 0.49, 33.19], [5.55, 9.23, 32.56], [8.99, 0.49, 32.6], [2.16, 9.27, 31.59], [10.53, 0.42, 30.66], [6.23, 9.15, 29.68], [8.35, 0.29, 29.82], [4.04, 9.15, 28.74], [7.04, 0.26, 27.91], [3.62, 0.49, 46.53], [-0.46, 9.27, 46.11], [1.76, 0.49, 45.01], [-2.24, 9.26, 44.67], [0.26, 9.26, 43.9], [2.78, 0.49, 42.9], [-1.49, 9.26, 42.21], [0.62, 0.49, 42.19], [-3.69, 9.26, 41.17], [4.61, 0.49, 40.39], [-2.15, 9.26, 39.35], [1.27, 0.5, 39.33], [0.01, 9.27, 38.67], [2.99, 0.49, 37.66], [6.06, 0.48, 36.92], [-1.08, 9.25, 36.53], [2.35, 0.48, 35.33], [-4.79, 9.25, 34.95], [-1.72, 9.25, 34.2], [1.23, 0.47, 33.19], [-0.01, 9.27, 32.52], [3.41, 0.48, 32.55], [-3.31, 9.24, 31.48], [4.83, 0.52, 30.68], [0.5, 9.4, 29.58], [2.69, 0.67, 29.62], [-1.73, 9.29, 29.0], [0.87, 0.46, 28.1], [-1.92, 4.0, 46.53], [-0.46, 2.24, 46.11], [7.29, 4.0, 45.01], [8.83, 2.24, 44.67], [0.26, 2.24, 43.9], [8.32, 4.0, 42.9], [9.58, 2.24, 42.21], [6.15, 4.0, 42.19], [7.38, 2.24, 41.17], [-0.92, 4.0, 40.39], [8.92, 2.24, 39.35], [6.8, 4.01, 39.33], [0.01, 2.25, 38.67], [8.53, 4.0, 37.66], [0.53, 3.99, 36.92], [-1.08, 2.23, 36.53], [7.89, 3.99, 35.33], [6.28, 2.23, 34.95], [9.35, 2.23, 34.2], [6.75, 3.98, 33.18], [0.0, 2.25, 32.54], [8.93, 3.98, 32.57], [7.74, 2.21, 31.42], [-0.73, 4.0, 30.69], [0.48, 2.31, 29.66], [8.17, 4.06, 29.7], [9.36, 2.19, 28.86], [6.42, 4.1, 28.1], [3.62, 4.0, 46.53], [5.07, 2.24, 46.11], [1.76, 4.0, 45.01], [3.3, 2.24, 44.67], [5.79, 2.24, 43.9], [2.78, 4.0, 42.9], [4.04, 2.24, 42.21], [0.62, 4.0, 42.19], [1.85, 2.24, 41.17], [4.61, 4.0, 40.39], [3.38, 2.24, 39.35], [1.27, 4.01, 39.33], [5.55, 2.25, 38.67], [2.99, 4.0, 37.66], [6.06, 3.99, 36.92], [4.45, 2.23, 36.53], [2.35, 3.99, 35.33], [0.74, 2.23, 34.95], [3.81, 2.23, 34.2], [1.28, 3.99, 33.19], [5.54, 2.21, 32.49], [3.46, 3.98, 32.57], [2.16, 2.23, 31.51], [5.0, 3.88, 30.61], [6.24, 2.02, 29.47], [2.78, 3.83, 29.78], [4.08, 2.3, 28.64], [1.26, 3.85, 28.02]], "relaxed_positions_A": [[7.41, 0.26, 7.23], [8.14, 3.62, 7.5], [7.43, 1.81, 8.33], [5.14, 5.65, 8.76], [5.78, 2.41, 9.38], [7.09, 4.41, 9.38], [-0.29, 1.65, 9.24], [5.67, 8.95, 9.11], [8.92, 1.78, 10.01], [5.96, 7.12, 9.87], [8.62, 3.55, 11.02], [2.42, 0.29, 10.81], [-3.23, 6.52, 10.33], [11.05, 0.0, 11.0], [2.9, 7.03, 11.21], [8.65, 0.18, 11.21], [2.54, 3.62, 11.12], [4.83, 7.13, 11.79], [2.09, 1.85, 12.03], [5.47, 8.81, 12.72], [0.33, 5.54, 12.77], [0.23, 1.64, 12.8], [2.75, 5.27, 12.9], [5.33, 1.66, 13.03], [5.2, 5.48, 12.88], [0.22, 8.88, 13.05], [3.46, 1.86, 13.76], [0.7, 7.12, 13.97], [3.02, 3.61, 14.68], [7.96, 0.27, 14.69], [2.56, 6.91, 14.72], [5.54, 0.01, 14.82], [-2.56, 6.91, 14.92], [3.11, 0.27, 14.94], [8.05, 3.61, 14.96], [-0.7, 7.12, 15.67], [7.61, 1.86, 15.87], [-0.25, 8.88, 16.58], [5.88, 5.54, 16.6], [5.75, 1.64, 16.63], [-2.77, 5.27, 16.73], [-0.21, 1.64, 16.83], [-0.34, 5.54, 16.85], [5.79, 8.88, 16.87], [9.0, 1.86, 17.58], [6.23, 7.12, 17.78], [8.56, 3.61, 18.49], [2.43, 0.27, 18.51], [-2.98, 6.91, 18.54], [0.0, 0.01, 18.63], [2.98, 6.91, 18.73], [8.64, 0.27, 18.76], [2.51, 3.61, 18.78], [4.84, 7.12, 19.49], [2.07, 1.86, 19.69], [5.28, 8.88, 20.4], [0.34, 5.54, 20.42], [0.21, 1.64, 20.44], [2.77, 5.27, 20.54], [5.32, 1.64, 20.64], [5.19, 5.54, 20.67], [0.25, 8.88, 20.68], [3.46, 1.86, 21.39], [0.68, 7.12, 21.63], [2.98, 3.61, 22.29], [8.1, -0.0, 22.21], [2.55, 6.89, 22.37], [5.65, 0.02, 22.43], [-2.58, 6.9, 22.7], [3.21, 0.32, 22.67], [9.05, 3.11, 22.86], [-0.7, 7.17, 23.4], [8.05, 1.48, 23.56], [-0.2, 8.94, 24.25], [6.26, 4.77, 23.44], [6.14, 1.56, 24.22], [-2.66, 5.01, 24.18], [0.03, 0.46, 24.65], [-0.31, 5.64, 24.64], [5.79, 7.92, 24.59], [9.29, 0.9, 25.34], [5.77, 5.93, 25.09], [9.02, 2.55, 26.58], [7.51, 5.48, 26.33], [5.35, 9.28, 26.56], [1.53, 3.45, 26.11], [2.95, 9.74, 26.16], [3.3, 4.59, 25.6], [3.26, 6.33, 26.87], [4.76, 3.32, 26.69], [3.59, 7.53, 46.62], [5.05, 5.78, 46.19], [1.73, 7.53, 45.09], [3.27, 5.77, 44.75], [5.77, 5.78, 43.99], [2.76, 7.53, 42.98], [4.02, 5.77, 42.3], [0.59, 7.53, 42.27], [1.82, 5.77, 41.25], [4.59, 7.53, 40.47], [3.36, 5.77, 39.43], [1.24, 7.54, 39.41], [5.52, 5.79, 38.75], [2.97, 7.53, 37.75], [6.04, 7.52, 37.0], [4.43, 5.77, 36.62], [2.33, 7.52, 35.42], [0.72, 5.76, 35.04], [3.79, 5.76, 34.29], [1.23, 7.49, 33.26], [5.55, 5.76, 32.64], [3.4, 7.5, 32.66], [2.17, 5.77, 31.47], [4.87, 7.62, 30.73], [5.99, 5.8, 29.74], [2.67, 7.69, 29.88], [3.77, 5.8, 28.97], [1.21, 7.47, 28.0], [-1.94, 7.53, 46.62], [-0.49, 5.78, 46.19], [-3.8, 7.53, 45.09], [-2.26, 5.77, 44.75], [0.23, 5.78, 43.99], [-2.77, 7.53, 42.98], [-1.52, 5.77, 42.3], [6.13, 7.53, 42.27], [7.36, 5.77, 41.25], [-0.94, 7.53, 40.47], [-2.18, 5.77, 39.43], [6.78, 7.54, 39.41], [-0.01, 5.79, 38.75], [-2.57, 7.53, 37.75], [0.5, 7.52, 37.0], [-1.11, 5.77, 36.62], [-3.21, 7.52, 35.42], [6.25, 5.76, 35.04], [-1.75, 5.76, 34.29], [6.79, 7.52, 33.25], [-0.02, 5.75, 32.59], [-2.13, 7.54, 32.57], [7.68, 5.76, 31.53], [-0.66, 7.49, 30.67], [0.62, 5.76, 29.6], [-2.84, 7.45, 29.72], [-1.52, 5.78, 28.83], [6.49, 7.49, 28.08], [9.13, 0.51, 46.62], [5.05, 9.29, 46.19], [7.27, 0.51, 45.09], [3.27, 9.29, 44.75], [5.77, 9.29, 43.99], [8.3, 0.51, 42.98], [4.02, 9.28, 42.3], [6.13, 0.51, 42.27], [1.82, 9.29, 41.25], [10.13, 0.51, 40.47], [3.36, 9.28, 39.43], [6.78, 0.52, 39.41], [5.52, 9.3, 38.75], [8.5, 0.51, 37.75], [0.5, 0.5, 37.0], [4.43, 9.28, 36.62], [7.86, 0.5, 35.42], [0.72, 9.27, 35.04], [3.79, 9.27, 34.29], [6.76, 0.5, 33.26], [5.53, 9.28, 32.65], [8.93, 0.52, 32.65], [2.13, 9.28, 31.62], [10.39, 0.45, 30.74], [6.19, 9.35, 29.68], [8.22, 0.36, 29.83], [4.0, 9.25, 28.75], [6.7, 0.45, 28.04], [3.59, 0.51, 46.62], [-0.49, 9.29, 46.19], [1.73, 0.51, 45.09], [-2.26, 9.29, 44.75], [0.23, 9.29, 43.99], [2.76, 0.51, 42.98], [-1.52, 9.28, 42.3], [0.59, 0.51, 42.27], [-3.71, 9.29, 41.25], [4.59, 0.51, 40.47], [-2.18, 9.28, 39.43], [1.24, 0.52, 39.41], [-0.01, 9.3, 38.75], [2.97, 0.51, 37.75], [6.04, 0.5, 37.0], [-1.11, 9.28, 36.62], [2.33, 0.5, 35.42], [-4.82, 9.27, 35.04], [-1.75, 9.27, 34.29], [1.27, 0.48, 33.26], [-0.01, 9.26, 32.63], [3.42, 0.47, 32.53], [-3.37, 9.29, 31.48], [4.89, 0.57, 30.62], [0.47, 9.28, 29.68], [2.76, 0.74, 29.59], [-1.72, 9.32, 28.99], [0.99, 0.57, 28.02], [-1.94, 4.02, 46.62], [-0.49, 2.27, 46.19], [7.27, 4.02, 45.09], [8.81, 2.26, 44.75], [0.23, 2.27, 43.99], [8.3, 4.02, 42.98], [9.55, 2.26, 42.3], [6.13, 4.02, 42.27], [7.36, 2.26, 41.25], [-0.94, 4.02, 40.47], [8.89, 2.26, 39.43], [6.78, 4.03, 39.41], [-0.01, 2.28, 38.75], [8.5, 4.02, 37.75], [0.5, 4.01, 37.0], [-1.11, 2.25, 36.62], [7.86, 4.01, 35.42], [6.25, 2.25, 35.04], [9.32, 2.25, 34.29], [6.78, 4.0, 33.26], [0.01, 2.23, 32.63], [8.94, 3.97, 32.61], [7.7, 2.25, 31.47], [-0.69, 4.03, 30.69], [0.45, 2.23, 29.73], [8.23, 4.13, 29.72], [9.34, 2.21, 28.86], [6.47, 4.18, 28.08], [3.59, 4.02, 46.62], [5.05, 2.27, 46.19], [1.73, 4.02, 45.09], [3.27, 2.26, 44.75], [5.77, 2.27, 43.99], [2.76, 4.02, 42.98], [4.02, 2.26, 42.3], [0.59, 4.02, 42.27], [1.82, 2.26, 41.25], [4.59, 4.02, 40.47], [3.36, 2.26, 39.43], [1.24, 4.03, 39.41], [5.52, 2.28, 38.75], [2.97, 4.02, 37.75], [6.04, 4.01, 37.0], [4.43, 2.25, 36.62], [2.33, 4.01, 35.42], [0.72, 2.25, 35.04], [3.79, 2.25, 34.29], [1.23, 4.01, 33.25], [5.52, 2.25, 32.6], [3.4, 4.03, 32.65], [2.14, 2.24, 31.55], [4.89, 3.96, 30.72], [6.2, 2.28, 29.6], [2.71, 3.88, 29.85], [4.08, 2.42, 28.64], [1.14, 3.87, 28.16]], "largest_force_eV_per_A": 0.067}, "notes_on_the_results": {"warnings": ["TiP₂S₆'s bare levels, and so the dipole, are those of its partly filled plane, and may be far from a real surface's. So may the line-up, where the crystals hardly bond.", "The joined cell has rearranged, moving an atom of S in TiP₂S₆ by 3.8 Å, and another search could end elsewhere.", "Alone, the slab of TiP₂S₆ has rearranged, moving an atom of Ti by 1.5 Å. Its bare levels are that slab's, and the work is measured against it."]}, "run_times": ["structure search with the learned potential PET-MAD and D3 (258 atoms): 1,455 s on 16 vCPUs (AMD EPYC).", "r²SCAN+rVV10 potentials and edges of a bulk crystal in our DFT code (18 atoms): 48 s on 16 vCPUs (Intel Xeon).", "HSE06 band edges of a bulk crystal in our DFT code (18 atoms): 22 s on 16 vCPUs (AMD EPYC).", "r²SCAN+rVV10 relaxation of a slab in our DFT code, 9 runs (90 to 258 atoms): 86 to 3,806 s each on 16 vCPUs (AMD EPYC, Intel Xeon).", "r²SCAN+rVV10 single point of a slab in our DFT code, 6 runs (168 to 258 atoms): 163 to 1,012 s each on 60 vCPUs (AMD EPYC, Intel Xeon).", "r²SCAN+rVV10 single point of a slab in our DFT code (90 atoms): 128 s on 16 vCPUs (AMD EPYC)."]}